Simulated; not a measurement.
{"formula": "RbMo2O2F9", "space_group": "P2/c", "property": "band gap", "method": {"name": "HSE06, without phonons or spin–orbit coupling, but for the values that name the coupling", "program": "dft"}, "notes": ["Coordinates of k are in the reciprocal axes of the conventional cell."], "structure": {"cell": {"a": 5.57, "b": 5.108, "c": 14.696, "beta": 106.13}, "sites": [["Rb", "2e", 0, 0.1635, 0.25], ["Mo", "4g", 0.358, 0.2568, 0.6069], ["O", "4g", 0.2466, 0.3821, 0.4993], ["F", "2f", 0.5, 0.9017, 0.25], ["F", "4g", 0.11, 0.369, 0.6618], ["F", "4g", 0.1956, 0.0661, 0.0892], ["F", "4g", 0.3571, 0.0903, 0.9068], ["F", "4g", 0.444, 0.4627, 0.3361]], "relaxed_in": "r²SCAN+rVV10", "starting_structure": "a guess, made by putting other elements into another crystal's structure, and relaxing or resizing it with learned potentials"}, "values": {"band_gap_eV": 5.46, "gap_type": "direct", "valence_top_at": "zone-boundary point k = (0, 0.5, 0)", "conduction_bottom_at": "zone-boundary point k = (0, 0.5, 0)", "least_direct_gap_eV": 5.46, "band_gap_with_spin_orbit_eV": 5.44}, "ground_state": {"method": "r²SCAN+rVV10", "program": "dft", "energy_above_hull_meV_per_atom": 0, "band_gap_eV": 4.09, "magnetic_order": "none"}, "notes_on_the_results": {"notes": ["The gap with spin–orbit coupling is HSE06's, less the 0.02 eV that the coupling takes from the gap in r²SCAN on this structure."], "on_the_method": {"known_error": "In our tests on 35 oxides of early transition metals to which it gave over 4 eV, HSE06's gap was always wider than the measured one, mostly an edge of absorption, by 1.0 eV on average."}}, "run_times": {"this_property": ["HSE06 single point with band energies (28 atoms, 18 k-points, bands at 6 k-points): 48 s on 16 vCPUs (Intel Xeon).", "r²SCAN single point (28 atoms, 24 k-points): 28 s on 4 vCPUs (Intel Xeon).", "r²SCAN single point (28 atoms, 100 k-points): 6 s on 16 vCPUs (AMD EPYC).", "r²SCAN single point with band energies, 2 runs (28 atoms, 24 k-points): 21 s (bands at 81 k-points) and 21 s (bands at 16 k-points) on 16 vCPUs (Intel Xeon).", "r²SCAN+SOC single point with band energies (28 atoms, 24 k-points, with a search for the band edges over many further k-points): 15 s on 16 vCPUs (AMD EPYC).", "Together these used 31 vCPU-minutes.", "Of these, the runs added for a study of the band edges with spin–orbit coupling (methods run: r²SCAN, r²SCAN+SOC) used 19 vCPU-minutes.", "A calculation may also rest on runs that weren't added for it."]}}